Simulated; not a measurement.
{"series": "The size of an interstitial Ti in crystals with a gap, at the charge +3", "what_changes": "the host", "about": "These values are gathered from the members' own records, and the series may have further members that aren't given here. A pair of members is compared in the methods that have both. The methods disagree on it if two put it in opposite orders, each by more than any stated margin, and it's otherwise too close to tell if one is within that margin. Signs are counted likewise. A percentage is null where the mean size is within the margin. Agreement between methods doesn't show that they're right.", "quantities": [{"quantity": "the relaxation volume with the Fermi level tied to the conduction band's edge, in Å³", "methods_and_checks": ["Plane-wave PAW DFT, from supercells' stresses, with each method on its own lattice. Against measurements, and as a share of their mean size, HSE06 missed the volumes of 12 dopants in Si, Ge, GaAs and diamond by 20% on average, the pressure shifts of 16 levels in Si, Ge, GaAs and InP by 19%, and the traceless dipoles of 6 defects in Si and diamond by 26%, with every clear sign right. Most of those levels' shifts are largely the band's own. No other host was checked, and so no oxide or nitride."], "members": [{"member": "monoclinic HfO2", "HSE06": 9.1, "DD-r²SCAN": 10.7, "r²SCAN": 10.4}, {"member": "wurtzite GaN", "HSE06": 34.7, "DD-r²SCAN": 34.2, "r²SCAN": 34.4}], "agreement": {"margin": 0.7, "all methods": {"on_each_member's_sign": {"agree": 2, "disagree": 0}, "on_each_pair's_order": {"agree": 1, "disagree": 0}}, "DD-r²SCAN against HSE06": {"on_each_member's_sign": {"agree": 2, "disagree": 0}, "on_each_pair's_order": {"agree": 1, "disagree": 0}, "mean_difference": 0.55, "mean_absolute_difference_as_percent_of_the_mean_size": 4.8, "mean_absolute_difference_in_changes_between_members_as_percent_of_their_mean_size": 8.2}, "r²SCAN against HSE06": {"on_each_member's_sign": {"agree": 2, "disagree": 0}, "on_each_pair's_order": {"agree": 1, "disagree": 0}, "mean_difference": 0.5, "mean_absolute_difference_as_percent_of_the_mean_size": 3.7, "mean_absolute_difference_in_changes_between_members_as_percent_of_their_mean_size": 6.3}}}]}